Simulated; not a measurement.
{"formula": "La4InSi3", "space_group": "Pmm2", "property": "magnetic ground state among collinear orders", "method": {"name": "r²SCAN", "program": "dft", "known_error": "On metals with no moment on V to Ni or in an f shell in our tests, it told rightly whether a magnet has a net moment or is an antiferromagnet in 4 of 7, gave moments to 7 of 18 that have no magnetic order, and made weak magnets' moments several times too large. Its competing phases and elements may have used any of our builds. Put on one zero, their energies agreed within 0.13 meV per atom in nine of ten, but about one magnetic run in fifty ended in another state."}, "notes": ["The moments are spins alone, and a site's is that within a sphere whose radius is about 0.4 of its atom's shortest bond.", "A label such as La1 counts that element's sites, in the structure's order.", "The polarisation is averaged over about 0.1 eV.", "r²SCAN can give a metal moments that are too large, or that the real one lacks, and can choose the wrong order."], "caution": "Some of these results are doubtful; see the notes after them.", "values": {"magnetic_order": "ferrimagnetic", "kind_of_order_is_decided_in_this_method": false, "net_moment_μB_per_formula_unit": 0.0, "site_moments_μB": {"La1": 0.17, "La2": -0.16, "La3": -0.18, "La4": 0.16}, "spin_polarisation_at_fermi_level_percent": 11, "list_of_orders": [{"order": "spins opposed in all of the La1–La3 pairs at 3.80 Å and none of the La2–La4 pairs at 4.05 Å", "energy_meV_per_magnetic_atom": -7.4}, {"order": "the ground state's order (spins opposed in all of the La1–La3 pairs at 3.80 Å and all of the La2–La4 pairs at 4.05 Å)", "energy_meV_per_magnetic_atom": -7.3}, {"order": "another order (0.2 μB on only half of the La)", "energy_meV_per_magnetic_atom": -5.0}, {"order": "parallel spins", "energy_meV_per_magnetic_atom": 0}]}, "structure": {"cell": {"a": 4.147, "b": 4.611, "c": 11.605}, "sites": [["La", "1a", 0, 0, 0], ["La", "1b", 0, 0.5, 0.4849], ["La", "1c", 0.5, 0, 0.2742], ["La", "1d", 0.5, 0.5, 0.7853], ["In", "1a", 0, 0, 0.7015], ["Si", "1b", 0, 0.5, 0.2003], ["Si", "1c", 0.5, 0, 0.5534], ["Si", "1d", 0.5, 0.5, 0.0718]], "relaxed_in": "r²SCAN", "starting_structure": "a guess, made by putting other elements into another crystal's structure, and relaxing or resizing it with learned potentials"}, "ground_state": {"method": "r²SCAN", "program": "dft", "energy_above_hull_meV_per_atom": 29}, "notes_on_the_results": {"notes": ["Another order lies about as low in the rougher runs, and the net moment is small, so the kind of order isn't decided.", "By their coarse meshes of k-points, the list's energies can be several meV off.", "Spins are opposed in all of the La1–La3 pairs at 3.80 Å and in none of the La2–La3 pairs at 3.95 Å.", "This is the lowest state found from 30 collinear starts. The list's distances and energies, per La, are from rougher runs with fewer k-points, on the structure relaxed from parallel spins. With the two compared states relaxed and with the full k-points, this state lies 9.3 meV per La below parallel spins. The order that is lowest in the list ends 2.1 meV per La above this one. The list leaves out further states, from −2.6 up."]}}